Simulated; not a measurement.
{"formula": "Rb4RuH6", "space_group": "R-3c", "property": "Bader charges", "method": {"name": "r²SCAN, with Bader's analysis of the density", "program": "our DFT code", "known_error": "In our tests on over 100 crystals, our DFT code's and VASP's mean charges of an element differed by 0.01 e in the median, and by about 0.3 e at most, in perchlorates, where our DFT code's match a calculation with all the electrons."}, "notes": ["A Bader charge is not an oxidation state: in a salt it's usually smaller, and in an alloy it also counts how the atoms share the space.", "Our own script averages the atoms' charges, and gives any maximum of the density on a bond between two like atoms of a non-metal or metalloid to those atoms."], "structure": {"cell": {"a": 10.548, "c": 13.595}, "sites": [["Rb", "6a", 0, 0, 0.25], ["Rb", "18e", 0.3664, 0, 0.25], ["Ru", "6b", 0, 0, 0], ["H", "36f", 0.0147, 0.1442, 0.4254]], "relaxed_in": "r²SCAN", "starting_structure": "a guess, made by putting other elements into another crystal's structure, and relaxing or resizing it with learned potentials"}, "values": {"mean_charges_e": {"Rb": 0.77, "Ru": 0.21, "H": -0.55}, "mean_basin_volumes_Å3": {"Rb": 30.7, "Ru": 18.5, "H": 12.4}}, "ground_state": {"method": "r²SCAN", "program": "our DFT code", "energy_above_hull_meV_per_atom": 40, "magnetic_order": "none"}, "notes_on_the_results": {"notes": ["The remaining notes are on the crystal's structure and ground state.", "At its size, the gap in r²SCAN is typically 20 to 40% too narrow, by our tests, and can be under half the real one."]}, "run_times": {"this_property": ["Our DFT code, r²SCAN single point with Bader charges (22 atoms, 108 k-points): 26 s on 4 vCPUs (Intel Xeon)."]}}